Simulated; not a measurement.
{"material": "Pmn2₁ AgCd₂GaS₄(110) on P6₃mc ZnO(10-10)", "family": "junctions of semiconductors and insulators", "design": {"substrate": "ZnO", "film": "AgCd2GaS4", "fit": 1}, "method": "One abrupt interface between two stoichiometric slabs in vacuum, at 0 K, with the film strained to the substrate. Indices are on the axes of each space group's standard setting. Each crystal was relaxed beforehand in r²SCAN+rVV10 in VASP. The learned potential PET-MAD ranked its faces and endings, and with D3 chose the arrangement, and but for magnetic metals and some other magnets set the film's thinning and inner displacements and each slab's far face, which DFT holds as they are. r²SCAN+rVV10 in our DFT code (PAW, 480 eV, dipole correction) relaxed up to 6 Å on each side of the interface, and the same atoms of each slab alone, for up to three pairs of endings. The values are those of the pair with the highest work of separation less the cost of its two cuts, which is the potential's less what the bare slabs gain in DFT. Band edges are those of the unstrained bulk crystals in HSE06, plus any spin–orbit shift from r²SCAN in VASP, lined up by the atoms' potentials in each slab's middle, and followed to the interface along any field there.", "check_against_measurements": {"summary": "The valence offsets were compared with published measurements on 103 pairs, whatever face was measured, and the conduction offsets on 40, many of them derived from measured gaps. They were 0.91 and 0.93 eV off (root mean square). Half of the valence offsets were within 0.38 eV, but 19 missed by over 1 eV, and the worst by 3.9 eV. Sorted afterwards, those with a face that is said to be made neutral by a partly filled plane, or with a warning of a field, did no better than predicting no change, and those with a gap of over 6 eV were about 1.2 eV off. The work and the dipole are unchecked. About a fifth of the library was added after this comparison: most of its magnets, ordered alloys and semimetals, every crystal of over 24 atoms, and those with Pr, Nd or a noble gas.", "properties": {"valence offset": {"bar": "missed, with a mean error in a change of 0.92 eV, against a bar of 0.35 and 1.76 for predicting no change", "least_change_taken_as_resolved": "0.95 eV"}, "conduction offset": {"bar": "missed, with a mean error in a change of 0.70 eV, against a bar of 0.35 and 1.42 for predicting no change", "least_change_taken_as_resolved": "0.95 eV"}}}, "warnings": ["Nothing tests how far the two crystals would react in time, or whether this interface could be grown. Other faces, endings or oxygen contents can give very different values."], "substrate": {"formula": "ZnO", "space_group": "P6_3mc", "lattice_lengths_A": [3.232, 3.232, 5.202], "face": "(10-10)", "cells_in_the_ending": 1, "outer_planes_before_relaxing": "ZnO, ZnO at 0.9 Å, ZnO at 2.8 Å", "on_the_relaxed_bare_face": "each element's outermost atom lies at a depth of 0.0 Å for O and 0.3 Å for Zn", "hse06_gap_eV": 2.52, "r2scan_rvv10_gap_without_spin_orbit_coupling_eV": 1.19, "spin_orbit_coupling_included": true, "bare_ionisation_energy_eV": 7.07, "bare_electron_affinity_eV": 4.55}, "film": {"formula": "AgCd2GaS4", "space_group": "Pmn2_1", "lattice_lengths_A": [8.135, 6.902, 6.609], "face": "(110)", "cells_in_the_ending": 1, "outer_planes_before_relaxing": "AgS, CdS at 0.5 Å, CdS at 1.3 Å, GaS at 1.8 Å", "on_the_relaxed_bare_face": "each element's outermost atom lies at a depth of 0.0 Å for S, 0.6 Å for Ag, 1.0 Å for Cd and 1.7 Å for Ga", "note": "The lattice lengths are the unstrained crystal's, and the bare levels the strained film's.", "hse06_gap_eV": 2.23, "r2scan_rvv10_gap_without_spin_orbit_coupling_eV": 1.56, "spin_orbit_coupling_included": true, "bare_ionisation_energy_eV": 6.41, "bare_electron_affinity_eV": 4.18}, "fit": "1 cell of AgCd₂GaS₄(110) on 4 of ZnO(10-10), with [001] along [1-210], in 67.3 Å² and 208 atoms; the film is strained by −2.2% and −2.5% in the plane and +2.7% along its normal", "values": {"valence_offset_eV": 0.87, "conduction_offset_eV": 0.57, "work_of_separation_J_per_m2": 0.88, "shortest_distance_across_A": 2.26, "interface_dipole_eV": 0.2, "alignment": "staggered (type II), with the lower conduction edge in ZnO and the higher valence edge in AgCd₂GaS₄"}, "standard_errors": {}, "definitions": {"valence_offset_eV": "The film's valence edge less the substrate's.", "conduction_offset_eV": "The film's conduction edge less the substrate's.", "work_of_separation_J_per_m2": "The energy to part the interface into two relaxed slabs, with the film still strained.", "shortest_distance_across_A": "The shortest distance between an atom of the substrate and one of the film.", "interface_dipole_eV": "How far joining raises the film's levels against the substrate's, from where a common vacuum level puts them."}, "search": ["the learned potential PET-MAD, with D3's dispersion, relaxed 32 placings, and has a work of separation of 0.86 J/m² for this one", "ZnO ends, before relaxing and in one cell of its face, in ZnO, ZnO at 0.9 Å, ZnO at 2.8 Å", "AgCd₂GaS₄ ends, before relaxing and in one cell of its face, in AgS, CdS at 0.5 Å, CdS at 1.3 Å, GaS at 1.8 Å"], "other_endings": [], "bonding": "shortest distance across 2.26 Å (Cd–O, the film's atom first); contacts within 1.17 times their covalent radii and 0.7 Å of both atoms' shortest: Cd–O 3.0 per nm² at 2.26–2.28 Å, Ag–O 1.5 per nm² at 2.31 Å, S–Zn 3.0 per nm² at 2.32–2.35 Å, Ag–Zn 1.5 per nm² at 2.83 Å", "structure": {"cell_A": [[6.464, 0.0, 0.0], [0.0, 10.404, 0.0], [0.0, 0.0, 61.44]], "symbols": "Zn O Zn O Zn O Zn O Zn O Zn O Zn O Zn O Zn O Zn O Zn O Zn O Zn O Zn O Zn O Zn O Zn O Zn O Zn O Zn O Zn O Zn O Zn O Zn O Zn O Zn O Zn O Zn O Zn O Zn O Zn O Zn O Zn O Zn O Zn O Zn O Zn O Zn O Zn O Zn O Zn O Zn O Zn O Zn O Zn O Zn O Zn O Zn O Zn O Zn O Zn O Zn O Zn O Zn O Zn O Zn O Zn O Zn O Zn O Zn O Zn O Zn O Zn O Zn O Ag S Cd S Cd S Ga S S Ga S Cd S Cd S Ag Ag S Cd S Cd S Ga S S Ga S Cd S Cd S Ag Ag S Cd S Cd S Ga S S Ga S Cd S Cd S Ag Ag S Cd S Cd S Ga S S Ga S Cd S Cd S Ag Ag S Cd S Cd S Ga S S Ga S Cd S Cd S Ag", "substrate_atoms": 128, "positions_from_the_learned_potential_A": [[1.61, 10.23, 7.0], [1.61, 3.22, 6.68], [3.23, 2.61, 7.48], [3.23, 0.64, 7.6], [3.23, 10.4, 9.51], [3.23, 3.23, 9.43], [1.62, 2.62, 10.35], [1.61, 0.64, 10.38], [1.62, 0.0, 12.24], [1.62, 3.23, 12.24], [3.23, 2.6, 13.17], [3.23, 0.63, 13.17], [3.23, 0.0, 15.04], [3.23, 3.23, 15.04], [1.62, 2.6, 15.97], [1.62, 0.63, 15.97], [1.62, 0.0, 17.84], [1.62, 3.23, 17.84], [3.23, 2.6, 18.77], [3.23, 0.63, 18.77], [3.23, 0.0, 20.63], [3.23, 3.23, 20.63], [1.62, 2.6, 21.57], [1.62, 0.63, 21.57], [1.63, 10.4, 23.43], [1.62, 3.24, 23.42], [0.03, 2.61, 24.32], [6.46, 0.64, 24.31], [3.32, 10.36, 26.16], [3.12, 3.25, 26.29], [1.6, 2.4, 27.18], [1.66, 0.48, 26.94], [1.61, 5.03, 7.0], [1.61, 8.42, 6.68], [3.23, 7.81, 7.48], [3.23, 5.85, 7.6], [3.23, 5.19, 9.51], [3.23, 8.44, 9.43], [1.62, 7.83, 10.35], [1.61, 5.85, 10.38], [1.62, 5.2, 12.24], [1.62, 8.43, 12.24], [3.23, 7.8, 13.17], [3.23, 5.83, 13.17], [3.23, 5.2, 15.04], [3.23, 8.43, 15.04], [1.62, 7.8, 15.97], [1.62, 5.83, 15.97], [1.62, 5.2, 17.84], [1.62, 8.43, 17.84], [3.23, 7.8, 18.77], [3.23, 5.83, 18.77], [3.23, 5.2, 20.63], [3.23, 8.43, 20.63], [1.62, 7.8, 21.57], [1.62, 5.83, 21.57], [1.61, 5.21, 23.43], [1.59, 8.43, 23.44], [6.44, 7.78, 24.36], [0.03, 5.82, 24.4], [3.21, 5.25, 26.32], [3.22, 8.4, 26.12], [1.62, 7.77, 26.95], [1.64, 5.88, 27.39], [4.84, 10.23, 7.0], [4.84, 3.22, 6.68], [6.46, 2.61, 7.48], [6.46, 0.64, 7.6], [6.46, 10.4, 9.51], [6.46, 3.23, 9.43], [4.85, 2.62, 10.35], [4.85, 0.64, 10.38], [4.85, 0.0, 12.24], [4.85, 3.23, 12.24], [6.46, 2.6, 13.17], [6.46, 0.63, 13.17], [6.46, 0.0, 15.04], [6.46, 3.23, 15.04], [4.85, 2.6, 15.97], [4.85, 0.63, 15.97], [4.85, 0.0, 17.84], [4.85, 3.23, 17.84], [6.46, 2.6, 18.77], [6.46, 0.63, 18.77], [6.46, 0.0, 20.63], [6.46, 3.23, 20.63], [4.85, 2.6, 21.57], [4.85, 0.63, 21.57], [4.85, 10.4, 23.41], [4.84, 3.24, 23.46], [3.21, 2.62, 24.35], [3.25, 0.65, 24.32], [6.45, 10.38, 26.16], [0.11, 3.27, 26.22], [4.86, 2.68, 26.73], [4.88, 0.79, 27.03], [4.84, 5.03, 7.0], [4.84, 8.42, 6.68], [6.46, 7.81, 7.48], [6.46, 5.85, 7.6], [6.46, 5.19, 9.51], [6.46, 8.44, 9.43], [4.85, 7.83, 10.35], [4.85, 5.85, 10.38], [4.85, 5.2, 12.24], [4.85, 8.43, 12.24], [6.46, 7.8, 13.17], [6.46, 5.83, 13.17], [6.46, 5.2, 15.04], [6.46, 8.43, 15.04], [4.85, 7.8, 15.97], [4.85, 5.83, 15.97], [4.85, 5.2, 17.84], [4.85, 8.43, 17.84], [6.46, 7.8, 18.77], [6.46, 5.83, 18.77], [6.46, 5.2, 20.63], [6.46, 8.43, 20.63], [4.85, 7.8, 21.57], [4.85, 5.83, 21.57], [4.86, 5.22, 23.46], [4.85, 8.43, 23.43], [3.23, 7.75, 24.28], [3.21, 5.79, 24.39], [0.05, 5.26, 26.34], [6.41, 8.42, 26.26], [4.79, 7.73, 27.18], [4.86, 5.86, 27.0], [5.44, 3.45, 54.2], [1.22, 4.24, 54.76], [2.1, 2.18, 53.81], [4.34, 1.27, 54.23], [5.38, 7.5, 52.97], [1.28, 7.65, 53.56], [1.86, 5.53, 53.04], [4.16, 5.37, 53.0], [0.86, 0.87, 52.08], [5.05, 0.88, 52.15], [4.36, 9.2, 51.53], [1.84, 9.04, 51.54], [1.16, 4.8, 50.96], [5.11, 4.57, 50.78], [4.34, 2.22, 50.44], [1.81, 2.42, 50.32], [5.09, 8.29, 49.34], [1.14, 8.43, 49.2], [1.9, 6.06, 48.89], [4.41, 5.91, 48.74], [5.14, 1.56, 48.15], [1.2, 1.49, 48.01], [1.89, 9.79, 47.54], [4.15, 9.76, 47.5], [0.92, 5.22, 46.74], [5.13, 5.18, 46.71], [4.43, 3.07, 46.24], [1.91, 3.01, 46.11], [1.18, 9.06, 45.51], [5.13, 8.92, 45.36], [4.37, 6.54, 45.06], [1.86, 6.68, 44.9], [5.09, 2.24, 43.94], [1.14, 2.38, 43.79], [1.9, 0.01, 43.49], [4.41, 10.26, 43.34], [5.14, 5.92, 42.74], [1.2, 5.85, 42.6], [1.89, 3.75, 42.13], [4.15, 3.71, 42.1], [0.92, 9.57, 41.34], [5.13, 9.53, 41.3], [4.43, 7.43, 40.83], [1.91, 7.36, 40.7], [1.18, 3.01, 40.1], [5.13, 2.87, 39.95], [4.37, 0.49, 39.65], [1.86, 0.63, 39.49], [5.09, 6.6, 38.53], [1.14, 6.73, 38.38], [1.9, 4.36, 38.08], [4.41, 4.21, 37.93], [5.14, 10.27, 37.33], [1.2, 10.2, 37.2], [1.89, 8.1, 36.73], [4.15, 8.06, 36.69], [0.92, 3.52, 35.93], [5.13, 3.48, 35.9], [4.43, 1.38, 35.43], [1.91, 1.31, 35.29], [1.18, 7.37, 34.69], [5.13, 7.22, 34.54], [4.37, 4.85, 34.24], [1.86, 4.99, 34.09], [5.04, 0.63, 33.07], [1.11, 0.74, 32.96], [1.83, 8.72, 32.61], [4.36, 8.6, 32.61], [5.15, 4.12, 31.95], [1.21, 4.38, 31.77], [1.83, 2.24, 31.39], [4.06, 1.97, 31.17], [0.8, 7.94, 30.4], [4.99, 7.63, 30.65], [4.42, 5.57, 30.06], [1.91, 5.71, 29.63], [0.83, 1.97, 29.38], [5.11, 0.69, 29.26], [4.01, 8.88, 29.05], [1.47, 9.83, 28.97]], "relaxed_positions_A": [[1.61, 10.23, 7.0], [1.61, 3.22, 6.68], [3.23, 2.61, 7.48], [3.23, 0.64, 7.6], [3.23, 10.4, 9.51], [3.23, 3.23, 9.43], [1.62, 2.62, 10.35], [1.61, 0.64, 10.38], [1.62, 0.0, 12.24], [1.62, 3.23, 12.24], [3.23, 2.6, 13.17], [3.23, 0.63, 13.17], [3.23, 0.0, 15.04], [3.23, 3.23, 15.04], [1.62, 2.6, 15.97], [1.62, 0.63, 15.97], [1.62, 0.0, 17.84], [1.62, 3.23, 17.84], [3.23, 2.6, 18.77], [3.23, 0.63, 18.77], [3.23, 0.0, 20.63], [3.23, 3.23, 20.63], [1.62, 2.6, 21.57], [1.62, 0.63, 21.57], [1.63, 10.4, 23.44], [1.62, 3.24, 23.41], [0.03, 2.61, 24.33], [6.46, 0.65, 24.31], [3.33, 10.36, 26.16], [3.12, 3.26, 26.28], [1.61, 2.4, 27.19], [1.66, 0.48, 26.93], [1.61, 5.03, 7.0], [1.61, 8.42, 6.68], [3.23, 7.81, 7.48], [3.23, 5.85, 7.6], [3.23, 5.19, 9.51], [3.23, 8.44, 9.43], [1.62, 7.83, 10.35], [1.61, 5.85, 10.38], [1.62, 5.2, 12.24], [1.62, 8.43, 12.24], [3.23, 7.8, 13.17], [3.23, 5.83, 13.17], [3.23, 5.2, 15.04], [3.23, 8.43, 15.04], [1.62, 7.8, 15.97], [1.62, 5.83, 15.97], [1.62, 5.2, 17.84], [1.62, 8.43, 17.84], [3.23, 7.8, 18.77], [3.23, 5.83, 18.77], [3.23, 5.2, 20.63], [3.23, 8.43, 20.63], [1.62, 7.8, 21.57], [1.62, 5.83, 21.57], [1.61, 5.21, 23.43], [1.59, 8.43, 23.43], [6.44, 7.78, 24.37], [0.03, 5.82, 24.4], [3.2, 5.26, 26.32], [3.21, 8.4, 26.12], [1.61, 7.8, 27.0], [1.64, 5.9, 27.39], [4.84, 10.23, 7.0], [4.84, 3.22, 6.68], [6.46, 2.61, 7.48], [6.46, 0.64, 7.6], [6.46, 10.4, 9.51], [6.46, 3.23, 9.43], [4.85, 2.62, 10.35], [4.85, 0.64, 10.38], [4.85, 0.0, 12.24], [4.85, 3.23, 12.24], [6.46, 2.6, 13.17], [6.46, 0.63, 13.17], [6.46, 0.0, 15.04], [6.46, 3.23, 15.04], [4.85, 2.6, 15.97], [4.85, 0.63, 15.97], [4.85, 0.0, 17.84], [4.85, 3.23, 17.84], [6.46, 2.6, 18.77], [6.46, 0.63, 18.77], [6.46, 0.0, 20.63], [6.46, 3.23, 20.63], [4.85, 2.6, 21.57], [4.85, 0.63, 21.57], [4.85, 10.4, 23.41], [4.85, 3.24, 23.46], [3.2, 2.62, 24.36], [3.25, 0.66, 24.31], [6.44, 10.39, 26.17], [0.12, 3.28, 26.22], [4.87, 2.69, 26.74], [4.87, 0.81, 27.02], [4.84, 5.03, 7.0], [4.84, 8.42, 6.68], [6.46, 7.81, 7.48], [6.46, 5.85, 7.6], [6.46, 5.19, 9.51], [6.46, 8.44, 9.43], [4.85, 7.83, 10.35], [4.85, 5.85, 10.38], [4.85, 5.2, 12.24], [4.85, 8.43, 12.24], [6.46, 7.8, 13.17], [6.46, 5.83, 13.17], [6.46, 5.2, 15.04], [6.46, 8.43, 15.04], [4.85, 7.8, 15.97], [4.85, 5.83, 15.97], [4.85, 5.2, 17.84], [4.85, 8.43, 17.84], [6.46, 7.8, 18.77], [6.46, 5.83, 18.77], [6.46, 5.2, 20.63], [6.46, 8.43, 20.63], [4.85, 7.8, 21.57], [4.85, 5.83, 21.57], [4.86, 5.22, 23.47], [4.85, 8.42, 23.43], [3.23, 7.75, 24.29], [3.21, 5.79, 24.38], [0.07, 5.26, 26.35], [6.41, 8.42, 26.26], [4.79, 7.73, 27.19], [4.86, 5.86, 26.98], [5.43, 3.45, 54.22], [1.21, 4.25, 54.78], [2.09, 2.18, 53.82], [4.33, 1.27, 54.24], [5.37, 7.5, 52.98], [1.27, 7.65, 53.57], [1.85, 5.53, 53.05], [4.15, 5.37, 53.01], [0.84, 0.88, 52.09], [5.04, 0.88, 52.16], [4.35, 9.2, 51.54], [1.83, 9.04, 51.55], [1.15, 4.8, 50.97], [5.1, 4.58, 50.8], [4.33, 2.22, 50.45], [1.8, 2.42, 50.33], [5.08, 8.3, 49.36], [1.13, 8.43, 49.21], [1.89, 6.06, 48.91], [4.4, 5.91, 48.75], [5.13, 1.56, 48.16], [1.19, 1.5, 48.02], [1.88, 9.8, 47.55], [4.14, 9.76, 47.52], [0.91, 5.22, 46.75], [5.12, 5.18, 46.72], [4.42, 3.07, 46.25], [1.9, 3.01, 46.12], [1.17, 9.06, 45.52], [5.12, 8.92, 45.37], [4.36, 6.55, 45.07], [1.85, 6.68, 44.91], [5.08, 2.25, 43.95], [1.13, 2.38, 43.8], [1.89, 0.01, 43.5], [4.4, 10.27, 43.35], [5.13, 5.92, 42.75], [1.19, 5.85, 42.61], [1.88, 3.75, 42.14], [4.14, 3.71, 42.11], [0.91, 9.57, 41.35], [5.12, 9.53, 41.31], [4.42, 7.43, 40.84], [1.9, 7.36, 40.71], [1.17, 3.01, 40.11], [5.12, 2.87, 39.96], [4.36, 0.5, 39.66], [1.85, 0.63, 39.5], [5.08, 6.6, 38.54], [1.13, 6.74, 38.39], [1.89, 4.37, 38.09], [4.4, 4.22, 37.94], [5.13, 10.27, 37.35], [1.19, 10.21, 37.21], [1.88, 8.1, 36.74], [4.14, 8.07, 36.7], [0.91, 3.53, 35.94], [5.12, 3.48, 35.91], [4.42, 1.38, 35.44], [1.9, 1.32, 35.3], [1.17, 7.37, 34.7], [5.12, 7.22, 34.55], [4.36, 4.85, 34.26], [1.85, 4.99, 34.1], [5.03, 0.62, 33.09], [1.1, 0.74, 32.95], [1.83, 8.71, 32.63], [4.36, 8.59, 32.6], [5.14, 4.12, 31.97], [1.2, 4.38, 31.79], [1.84, 2.24, 31.41], [4.06, 1.97, 31.18], [0.81, 7.92, 30.4], [4.99, 7.62, 30.65], [4.42, 5.55, 30.06], [1.91, 5.69, 29.64], [0.85, 1.97, 29.37], [5.12, 0.7, 29.26], [4.03, 8.89, 29.05], [1.46, 9.82, 28.97]], "largest_force_eV_per_A": 0.053}, "run_times": ["structure search with the learned potential PET-MAD and D3 (208 atoms): 332 s on 16 vCPUs (AMD EPYC).", "r²SCAN+rVV10 potentials and edges of a bulk crystal in our DFT code, 2 runs (4 to 16 atoms): 4 to 10 s each on 16 vCPUs (AMD EPYC).", "HSE06 band edges of a bulk crystal in our DFT code, 2 runs (4 to 16 atoms): 13 to 14 s each on 16 vCPUs (AMD EPYC, Intel Xeon).", "r²SCAN+rVV10 relaxation of a slab in our DFT code, 3 runs (80 to 208 atoms): 79 to 785 s each on 16 vCPUs (AMD EPYC).", "r²SCAN+rVV10 single point of a slab in our DFT code, 3 runs (80 to 208 atoms): 68 to 280 s each on 16 vCPUs (AMD EPYC)."]}